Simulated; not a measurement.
{"material": "Pm-3m BaSnO₃(110) on P-4m2 AlGaAs₂(100) [zincblende (110)]", "family": "junctions of semiconductors and insulators", "design": {"substrate": "AlGaAs2", "film": "BaSnO3", "fit": 1}, "method": "One abrupt interface between two stoichiometric slabs in vacuum, at 0 K, with the film strained to the substrate. Indices are on the axes of each space group's standard setting. Each crystal was relaxed beforehand in r²SCAN+rVV10 in VASP. The learned potential PET-MAD ranked its faces and endings, and with D3 chose the arrangement, and but for magnetic metals and some other magnets set the film's thinning and inner displacements and each slab's far face, which DFT holds as they are. r²SCAN+rVV10 in our DFT code (PAW, 480 eV, dipole correction) relaxed up to 6 Å on each side of the interface, and the same atoms of each slab alone, for up to three pairs of endings. The values are those of the pair with the highest work of separation less the cost of its two cuts, which is the potential's less what the bare slabs gain in DFT. Band edges are those of the unstrained bulk crystals in HSE06, plus any spin–orbit shift from r²SCAN in VASP, lined up by the atoms' potentials in each slab's middle, and followed to the interface along any field there.", "check_against_measurements": {"summary": "The valence offsets were compared with published measurements on 103 pairs, whatever face was measured, and the conduction offsets on 40, many of them derived from measured gaps. They were 0.91 and 0.93 eV off (root mean square). Half of the valence offsets were within 0.38 eV, but 19 missed by over 1 eV, and the worst by 3.9 eV. Sorted afterwards, those with a face that is said to be made neutral by a partly filled plane, or with a warning of a field, did no better than predicting no change, and those with a gap of over 6 eV were about 1.2 eV off. The work and the dipole are unchecked. About a fifth of the library was added after this comparison: most of its magnets, ordered alloys and semimetals, every crystal of over 24 atoms, and those with Pr, Nd or a noble gas.", "properties": {"valence offset": {"bar": "missed, with a mean error in a change of 0.92 eV, against a bar of 0.35 and 1.76 for predicting no change", "least_change_taken_as_resolved": "0.95 eV"}, "conduction offset": {"bar": "missed, with a mean error in a change of 0.70 eV, against a bar of 0.35 and 1.42 for predicting no change", "least_change_taken_as_resolved": "0.95 eV"}}}, "warnings": ["Under this face, AlGaAs₂'s ordered cell has planes with unlike shares of Ga and Al, where a random alloy's are alike. So its bare levels and the values belong to this ordering and ending, and needn't be the alloy's.", "AlGaAs₂ is a small ordered cell, which stands for a crystal whose mixed atoms are usually disordered. Its gap and band edges may differ from a random one's by a few tenths of an eV.", "Nothing tests how far the two crystals would react in time, or whether this interface could be grown. Other faces, endings or oxygen contents can give very different values."], "caution": "Some of these results are doubtful; see the notes after them.", "substrate": {"formula": "AlGaAs2", "space_group": "P-4m2", "lattice_lengths_A": [3.996, 3.996, 5.672], "face": "(100)", "cells_in_the_ending": 1, "outer_planes_before_relaxing": "AlAs, GaAs at 2.0 Å", "on_the_relaxed_bare_face": "each element's outermost atom lies at a depth of 0.0 Å for As, 0.7 Å for Al and 2.2 Å for Ga", "hse06_gap_eV": 1.75, "r2scan_rvv10_gap_without_spin_orbit_coupling_eV": 1.46, "spin_orbit_coupling_included": true, "bare_ionisation_energy_eV": 5.42, "bare_electron_affinity_eV": 3.67}, "film": {"formula": "BaSnO3", "space_group": "Pm-3m", "lattice_lengths_A": [4.123, 4.123, 4.123], "face": "(110)", "cells_in_the_ending": 1, "outer_planes_before_relaxing": "O, BaSnO at 1.5 Å, O₂ at 2.9 Å (the cut goes through a plane of O₂, and leaves it partly filled, with O)", "on_the_relaxed_bare_face": "each element's outermost atom lies at a depth of 0.0 Å for O, 1.0 Å for Ba and 1.3 Å for Sn", "note": "The lattice lengths are the unstrained crystal's, and the bare levels the strained film's.", "hse06_gap_eV": 2.58, "r2scan_rvv10_gap_without_spin_orbit_coupling_eV": 1.63, "spin_orbit_coupling_included": true, "bare_ionisation_energy_eV": 7.72, "bare_electron_affinity_eV": 5.14}, "fit": "1 cell of BaSnO₃(110) on 1 of AlGaAs₂(100), with [001] along [010], in 22.7 Å² and 59 atoms; the film is strained by −2.7% and −3.1% in the plane and +2.0% along its normal", "values": {"valence_offset_eV": -3.28, "conduction_offset_eV": -2.44, "work_of_separation_J_per_m2": 1.94, "shortest_distance_across_A": 1.8, "interface_dipole_eV": -0.97, "alignment": "a broken gap (type III), with the lower conduction edge in BaSnO₃ and the higher valence edge in AlGaAs₂"}, "standard_errors": {"valence_offset_eV": 0.2, "conduction_offset_eV": 0.2, "interface_dipole_eV": 0.2}, "definitions": {"valence_offset_eV": "The film's valence edge less the substrate's.", "conduction_offset_eV": "The film's conduction edge less the substrate's.", "work_of_separation_J_per_m2": "The energy to part the interface into two relaxed slabs, with the film still strained.", "shortest_distance_across_A": "The shortest distance between an atom of the substrate and one of the film.", "interface_dipole_eV": "How far joining raises the film's levels against the substrate's, from where a common vacuum level puts them.", "standard_errors": "Rough allowances for tied endings, a field in a slab, charge in r²SCAN's bands or a semimetal's gap on the k-mesh. They aren't statistical, and leave out the method's own error."}, "search": ["the learned potential PET-MAD, with D3's dispersion, relaxed 32 placings of 2 pairs of endings, and has a work of separation of 2.13 J/m² for this one", "AlGaAs₂ ends, before relaxing and in one cell of its face, in AlAs, GaAs at 2.0 Å", "BaSnO₃ ends, before relaxing and in one cell of its face, in O, BaSnO at 1.5 Å, O₂ at 2.9 Å (the cut goes through a plane of O₂, and leaves it partly filled, with O)", "AlGaAs₂'s indices are on its ordered cell's axes, and its (100) is the (110) face of its parent zincblende"], "other_endings": ["in the same DFT with AlGaAs₂ ending in GaAs, AlAs at 2.0 Å, which ranks 0.56 J/m² behind: valence offset −3.24 eV, conduction offset −2.40 eV, dipole −1.02 eV and work of separation 1.38 J/m², with a bare ionisation energy of 5.51 eV for AlGaAs₂ and O–Ga nearest across (its joined cell's furthest atom, of O, moved 0.24 Å; less sure, for charge in r²SCAN's own bands)"], "bonding": "shortest distance across 1.80 Å (O–Al, the film's atom first); contacts within 1.17 times their covalent radii and 0.7 Å of both atoms' shortest: O–Al 4.4 per nm² at 1.80 Å, Ba–As 4.4 per nm² at 3.39 Å", "structure": {"cell_A": [[3.996, 0.0, 0.0], [0.0, 5.672, 0.0], [0.0, 0.0, 57.6]], "symbols": "Ga As Al As Ga As Al As Ga As Al As Ga As Al As Ga As Al As Ga As Al As O Ba Sn O O O Ba Sn O O O Ba Sn O O O Ba Sn O O O Ba Sn O O O Ba Sn O O O Ba Sn O O", "substrate_atoms": 24, "positions_from_the_learned_potential_A": [[3.99, 5.25, 7.42], [1.99, 4.08, 6.73], [2.0, 2.85, 8.86], [3.99, 1.43, 8.98], [0.0, 5.65, 10.97], [2.0, 4.22, 10.93], [2.0, 2.84, 12.95], [0.0, 1.42, 12.95], [0.0, 0.0, 14.95], [2.0, 4.25, 14.95], [2.0, 2.84, 16.95], [0.0, 1.42, 16.95], [0.0, 0.0, 18.95], [2.0, 4.25, 18.95], [2.0, 2.84, 20.94], [0.0, 1.42, 20.94], [0.0, 0.0, 22.94], [2.0, 4.25, 22.94], [1.99, 2.83, 24.95], [3.99, 1.42, 24.93], [4.0, 0.02, 26.97], [2.0, 4.26, 26.91], [2.0, 2.77, 28.85], [3.99, 1.32, 28.98], [2.02, 3.83, 50.87], [0.02, 5.0, 49.84], [2.02, 2.35, 49.61], [0.02, 1.96, 49.81], [2.02, 0.77, 48.3], [2.02, 3.59, 48.03], [0.02, 2.26, 46.65], [2.02, 5.12, 46.7], [0.02, 5.13, 46.69], [2.02, 3.7, 45.2], [2.02, 0.87, 45.2], [0.02, 5.12, 43.72], [2.02, 2.28, 43.72], [0.02, 2.28, 43.72], [2.02, 0.87, 42.23], [2.02, 3.7, 42.23], [0.02, 2.28, 40.74], [2.02, 5.12, 40.74], [0.02, 5.12, 40.74], [2.02, 3.7, 39.26], [2.02, 0.87, 39.26], [0.02, 5.12, 37.77], [2.02, 2.28, 37.77], [0.02, 2.28, 37.77], [2.02, 0.87, 36.29], [2.02, 3.7, 36.29], [0.02, 2.28, 34.87], [2.02, 5.12, 34.82], [0.02, 5.14, 34.75], [2.02, 3.65, 33.38], [2.02, 0.71, 33.15], [0.02, 5.04, 31.78], [2.02, 2.29, 31.92], [0.02, 2.2, 32.03], [2.01, 3.64, 30.42]], "relaxed_positions_A": [[3.99, 5.25, 7.42], [1.99, 4.08, 6.73], [2.0, 2.85, 8.86], [3.99, 1.43, 8.98], [0.0, 5.65, 10.97], [2.0, 4.22, 10.93], [2.0, 2.84, 12.95], [0.0, 1.42, 12.95], [0.0, 0.0, 14.95], [2.0, 4.25, 14.95], [2.0, 2.84, 16.95], [0.0, 1.42, 16.95], [0.0, 0.0, 18.95], [2.0, 4.25, 18.95], [2.0, 2.84, 20.94], [0.0, 1.42, 20.94], [0.0, 0.0, 22.94], [2.0, 4.25, 22.94], [1.99, 2.84, 24.94], [3.99, 1.42, 24.94], [3.99, 0.02, 26.96], [1.99, 4.28, 26.93], [1.99, 2.81, 28.87], [3.99, 1.36, 29.0], [2.02, 3.79, 50.86], [0.02, 4.96, 49.83], [2.02, 2.31, 49.6], [0.02, 1.92, 49.8], [2.02, 0.74, 48.29], [2.02, 3.55, 48.02], [0.02, 2.23, 46.64], [2.02, 5.08, 46.69], [0.03, 5.09, 46.68], [2.02, 3.67, 45.19], [2.02, 0.83, 45.19], [0.02, 5.08, 43.71], [2.02, 2.25, 43.71], [0.02, 2.25, 43.71], [2.02, 0.83, 42.22], [2.02, 3.67, 42.22], [0.02, 2.25, 40.73], [2.02, 5.08, 40.73], [0.02, 5.08, 40.73], [2.02, 3.67, 39.25], [2.02, 0.83, 39.25], [0.02, 5.08, 37.76], [2.02, 2.25, 37.76], [0.02, 2.25, 37.76], [2.02, 0.83, 36.27], [2.02, 3.67, 36.27], [0.03, 2.24, 34.82], [2.02, 5.08, 34.79], [0.03, 5.1, 34.8], [2.02, 3.63, 33.37], [2.02, 0.71, 33.18], [0.02, 5.03, 31.73], [2.03, 2.27, 31.88], [0.03, 2.19, 32.05], [2.01, 3.69, 30.44]], "largest_force_eV_per_A": 0.012}, "notes_on_the_results": {"warnings": ["BaSnO₃'s bare levels, and so the dipole, are those of its partly filled plane, and may be far from a real surface's. So may the line-up, where the crystals hardly bond.", "In r²SCAN's narrower gaps the two crystals' bands overlap, so charge that passes between them may make the offsets too small."]}, "run_times": ["structure search with the learned potential PET-MAD and D3 (59 atoms): 216 s on 16 vCPUs (AMD EPYC).", "r²SCAN+rVV10 potentials and edges of a bulk crystal in our DFT code, 2 runs (4 to 5 atoms): 7 to 8 s each on 16 vCPUs (AMD EPYC, Intel Xeon).", "HSE06 band edges of a bulk crystal in our DFT code, 2 runs (4 to 5 atoms): 6 to 9 s each on 16 vCPUs (AMD EPYC).", "r²SCAN+rVV10 relaxation of a slab in our DFT code, 5 runs (24 to 59 atoms): 27 to 237 s each on 16 vCPUs (AMD EPYC, Intel Xeon).", "r²SCAN+rVV10 single point of a slab in our DFT code, 5 runs (24 to 59 atoms): 13 to 87 s each on 16 vCPUs (AMD EPYC, Intel Xeon)."]}